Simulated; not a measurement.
{"formula": "Ba3Y4Te8", "space_group": "C2/m", "property": "plasma frequency and Fermi velocity", "method": {"name": "r²SCAN+rVV10", "program": "The DFT code and BoltzTraP2 26.3.1", "known_error": "In our tests on 28 metals, its plasma frequencies missed the measured ones by 13% in the median and were mostly too high, most of all in the magnets Fe and FeSn, at 1.7 and 2.6 times the measured."}, "notes": ["BoltzTraP2 interpolated the bands from 282 irreducible k-points. The sums over the Fermi surface are at 300 K, without spin–orbit coupling. The plasma frequency is Drude's, unscreened. All electrons are taken to have one mean free path λ, which isn't calculated. Correlations that make electrons heavier are left out."], "structure": {"cell": {"a": 12.983, "b": 13.027, "c": 9.028, "beta": 133.7}, "sites": [["Ba", "2a", 0, 0, 0], ["Ba", "4e", 0.25, 0.25, 0], ["Y", "2b", 0, 0.5, 0], ["Y", "2d", 0, 0.5, 0.5], ["Y", "4f", 0.25, 0.25, 0.5], ["Te", "4g", 0, 0.2618, 0], ["Te", "4h", 0, 0.2589, 0.5], ["Te", "4i", 0.2662, 0, 0.5222], ["Te", "4i", 0.2771, 0, 0.0265]], "relaxed_in": "r²SCAN+rVV10", "starting_structure": "a guess, made by putting other elements into a known structure and scaling its cell"}, "values": {"plasma_frequency_eV": 2.79, "rms_fermi_velocity_1e5_m_per_s": 6.07, "resistivity_times_mean_free_path_1e-16_ohm_m2": 38.7, "lowest_plasma_frequency_eV": 2.64, "highest_plasma_frequency_eV": 2.94, "resistivity_times_mean_free_path_along_best_axis_1e-16_ohm_m2": 34.5, "resistivity_times_mean_free_path_along_worst_axis_1e-16_ohm_m2": 43.1}, "ground_state": {"method": "r²SCAN+rVV10", "program": "dft", "energy_above_hull_meV_per_atom": 133, "magnetic_order": "none"}, "notes_on_the_results": {"notes": ["The plasma frequency is 2.94 eV at 4° from the normal to the ab plane, 2.79 along b and 2.64 at 4° from a, with a root mean square of 2.79. On their own k-mesh, these sums have 0.30 states per eV and atom at the Fermi level.", "The resistivity times λ is 34.5 × 10⁻¹⁶ Ω m² at 5° from the normal to the ab plane, 39.4 along b and 43.1 at 5° from a, with a harmonic mean of 38.7."]}, "run_times": {"this_property": ["r²SCAN+rVV10 single point with band energies, 5 runs (15 atoms, 90 k-points): from 27 s (bands at 39 k-points) to 82 s (bands at 320 k-points) on 16 vCPUs (Intel Xeon), summing to 4.9 min.", "BoltzTraP2, band interpolation and Boltzmann transport, 3 runs (15 atoms): from 2 s (3 bands, 39 irreducible k-points) to 4 s (4 bands, 282 irreducible k-points) on 4 vCPUs (AMD EPYC), summing to 8 s.", "Together these used 78 vCPU-minutes."]}}